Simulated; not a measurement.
{"formula": "Mg3WRh4", "space_group": "I4/mmm", "property": "orbital make-up of the electronic states", "method": {"name": "r²SCAN, with Löwdin's projections of the states", "program": "our DFT code", "known_error": "In our tests on 61 crystals, our DFT code and VASP agreed within 0.05 eV on a centre and 1 point on a share nine times in ten, but another choice of orbitals often changes a share by 10 to 60% of itself, and typically moves a centre by 0.1 eV, or by 0.3 for an early metal's d and 0.7 for a metal's p."}, "notes": ["Our DFT code projects the states on free atoms' orbitals, made orthogonal by Löwdin's method, and our own script averages over energy, so counts and shares are approximate.", "A shell's centre is the mean energy of the middle 80% of its filled states, over all its element's atoms, and its marks are the means around their 10% and 90% points. Its count includes its share of the bonds, so a formally empty shell has one too.", "Energies are from the Fermi level, and states are counted down to −12 eV, or −17 for W 5d. A shell may have gaps between its marks, so its centre is a mean and needn't be a level. Weight in a distant band can pull a mark far out, and the centre too.", "Densities of states are of both spins, and are converged to about 5%, except beside narrow peaks and in dips. Those at the Fermi level are averaged over about 0.1 eV, so beside a steep edge they take in its tail.", "The rest of the states lies in shells that aren't named, such as most elements' outer s, or in no orbital, as between the atoms. Most metals' empty p shells aren't projected on, so their neighbours' counts and shares take in part of that weight.", "These states are calculated without spin–orbit coupling, which would split W 5d."], "values": {"filled_shells": {"W 5d": {"electrons_per_atom": 4.8, "centre_eV": -3.86, "lower_mark_eV": -5.3, "upper_mark_eV": -1.0}, "Rh 4d": {"electrons_per_atom": 8.6, "centre_eV": -3.01, "lower_mark_eV": -4.8, "upper_mark_eV": -1.5}}, "states_at_the_fermi_level_per_eV_per_atom": 0.22, "mean_states_per_eV_per_atom_in_ranges_from_the_fermi_level": {"−1.5 to 0 eV": 0.43, "−0.3 to 0 eV": 0.18, "0 to 0.3 eV": 0.38, "0 to 1.5 eV": 0.7}, "shares_at_the_fermi_level_percent": {"Rh 4d": 55, "W 5d": 26, "the rest": 19}, "states_at_the_fermi_level_per_eV_per_atom_of_its_element": {"W 5d": 0.46, "Rh 4d": 0.25}}, "structure": {"cell": {"a": 4.356, "c": 12.404}, "sites": [["Mg", "2a", 0, 0, 0], ["Mg", "4e", 0, 0, 0.2472], ["W", "2b", 0, 0, 0.5], ["Rh", "8g", 0, 0.5, 0.1194]], "relaxed_in": "r²SCAN", "starting_structure": "a guess, made by putting other elements into another crystal's structure, and relaxing or resizing it with learned potentials"}, "ground_state": {"method": "r²SCAN", "program": "our DFT code", "energy_above_hull_meV_per_atom": 9, "magnetic_order": "none"}, "notes_on_the_results": {"notes": ["Within 1.5 eV of the Fermi level the density of states, per eV and atom and averaged over about 0.1 eV, is highest (1.14) at +0.80 eV. It stays above half of that from +0.23 to +1.33 eV. Within 1.5 eV of the Fermi level it is lowest (0.18) at −0.20 eV."]}, "run_times": {"this_property": ["Our DFT code, r²SCAN single point with density of states (8 atoms, 9×9×9 k-mesh, 16×16×16 k-mesh for the density of states): 14 s on 16 vCPUs (AMD EPYC)."]}}